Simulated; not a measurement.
{"material": "Fm-3m CaF₂(111) on P2₁/c La₂SiO₅(010)", "family": "junctions of semiconductors and insulators", "design": {"substrate": "La2SiO5", "film": "CaF2", "fit": 1}, "method": "One abrupt interface between two stoichiometric slabs in vacuum, at 0 K, with the film strained to the substrate. Indices are on the axes of each space group's standard setting. Each crystal was relaxed beforehand in r²SCAN+rVV10 in VASP. The learned potential PET-MAD ranked its faces and endings, and with D3 chose the arrangement, and but for magnetic metals and some other magnets set the film's thinning and inner displacements and each slab's far face, which DFT holds as they are. r²SCAN+rVV10 in our DFT code (PAW, 480 eV, dipole correction) relaxed up to 6 Å on each side of the interface, and the same atoms of each slab alone, for up to three pairs of endings. The values are those of the pair with the highest work of separation less the cost of its two cuts, which is the potential's less what the bare slabs gain in DFT. Band edges are those of the unstrained bulk crystals in HSE06, plus any spin–orbit shift from r²SCAN in VASP, lined up by the atoms' potentials in each slab's middle, and followed to the interface along any field there.", "check_against_measurements": {"summary": "The valence offsets were compared with published measurements on 103 pairs, whatever face was measured, and the conduction offsets on 40, many of them derived from measured gaps. They were 0.91 and 0.93 eV off (root mean square). Half of the valence offsets were within 0.38 eV, but 19 missed by over 1 eV, and the worst by 3.9 eV. Sorted afterwards, those with a face that is said to be made neutral by a partly filled plane, or with a warning of a field, did no better than predicting no change, and those with a gap of over 6 eV were about 1.2 eV off. The work and the dipole are unchecked. About a fifth of the library was added after this comparison: most of its magnets, ordered alloys and semimetals, every crystal of over 24 atoms, and those with Pr, Nd or a noble gas.", "properties": {"valence offset": {"bar": "missed, with a mean error in a change of 0.92 eV, against a bar of 0.35 and 1.76 for predicting no change", "least_change_taken_as_resolved": "0.95 eV"}, "conduction offset": {"bar": "missed, with a mean error in a change of 0.70 eV, against a bar of 0.35 and 1.42 for predicting no change", "least_change_taken_as_resolved": "0.95 eV"}}}, "known_limit": "Our DFT code often warns that a k-mesh, which is shifted off Γ, lacks the crystal's symmetry. For 107 bulk crystals with that warning, the HSE06 gaps were within 0.1 eV of VASP's. Its effect on the slabs is untested.", "warnings": ["Only those faces of La₂SiO₅ that have small cells were tried, so it may have one of lower energy.", "Nothing tests how far the two crystals would react in time, or whether this interface could be grown. Other faces, endings or oxygen contents can give very different values."], "caution": "Some of these results are doubtful; see the notes after them.", "substrate": {"formula": "La2SiO5", "space_group": "P2_1/c", "lattice_lengths_A": [9.279, 7.502, 7.012], "face": "(010)", "cells_in_the_ending": 1, "outer_planes_before_relaxing": "O, La₂O₂ at 0.8 Å, SiO at 1.3 Å, O at 1.6 Å", "on_the_relaxed_bare_face": "each element's outermost atom lies at a depth of 0.0 Å for O, 0.9 Å for La and 1.2 Å for Si", "hse06_gap_eV": 6.24, "r2scan_rvv10_gap_without_spin_orbit_coupling_eV": 5.07, "spin_orbit_coupling_included": true, "bare_ionisation_energy_eV": 6.88, "bare_electron_affinity_eV": 0.64}, "film": {"formula": "CaF2", "space_group": "Fm-3m", "lattice_lengths_A": [5.427, 5.427, 5.427], "face": "(111)", "cells_in_the_ending": 1, "outer_planes_before_relaxing": "F, Ca at 0.8 Å, F at 1.6 Å", "on_the_relaxed_bare_face": "each element's outermost atom lies at a depth of 0.0 Å for F and 0.8 Å for Ca", "note": "The lattice lengths are the unstrained crystal's, and the bare levels the strained film's.", "hse06_gap_eV": 9.49, "r2scan_rvv10_gap_without_spin_orbit_coupling_eV": 7.94, "spin_orbit_coupling_included": false, "bare_ionisation_energy_eV": 9.82, "bare_electron_affinity_eV": 0.32}, "fit": "10 cells of CaF₂(111) on 2 of La₂SiO₅(010), with [2-31] along [101], in 123.3 Å² and 340 atoms; the film is strained by +1.7% and −4.9% in the plane and +1.9% along its normal", "values": {"valence_offset_eV": -2.98, "conduction_offset_eV": 0.27, "work_of_separation_J_per_m2": 0.67, "shortest_distance_across_A": 2.19, "interface_dipole_eV": -0.04, "alignment": "straddling (type I), with the lower conduction edge in La₂SiO₅ and the higher valence edge in La₂SiO₅"}, "standard_errors": {}, "definitions": {"valence_offset_eV": "The film's valence edge less the substrate's.", "conduction_offset_eV": "The film's conduction edge less the substrate's.", "work_of_separation_J_per_m2": "The energy to part the interface into two relaxed slabs, with the film still strained.", "shortest_distance_across_A": "The shortest distance between an atom of the substrate and one of the film.", "interface_dipole_eV": "How far joining raises the film's levels against the substrate's, from where a common vacuum level puts them."}, "search": ["the learned potential PET-MAD, with D3's dispersion, relaxed 32 placings, and has a work of separation of 0.85 J/m² for this one", "La₂SiO₅ ends, before relaxing and in one cell of its face, in O, La₂O₂ at 0.8 Å, SiO at 1.3 Å, O at 1.6 Å", "CaF₂ ends, before relaxing and in one cell of its face, in F, Ca at 0.8 Å, F at 1.6 Å"], "other_endings": [], "bonding": "shortest distance across 2.19 Å (Ca–O, the film's atom first); contacts within 1.17 times their covalent radii and 0.7 Å of both atoms' shortest: Ca–O 4.9 per nm² at 2.19–2.59 Å, F–La 5.7 per nm² at 2.41–3.06 Å, Ca–Si 0.8 per nm² at 3.10 Å", "structure": {"cell_A": [[4.05, 8.794, 0.0], [-9.974, 8.794, 0.0], [0.0, 0.0, 51.2]], "symbols": "O La O O La Si O O O O Si La O O La O O La O O La Si O O O O Si La O O La O O La O O La Si O O O O Si La O O La O O La O O La Si O O O O Si La O O La O O La O O La Si O O O O Si La O O La O O La O O La Si O O O O Si La O O La O O La O O La Si O O O O Si La O O La O O La O O La Si O O O O Si La O O La O O La O O La Si O O O O Si La O O La O O La O O La Si O O O O Si La O O La O F Ca F F Ca F F Ca F F Ca F F Ca F F Ca F F Ca F F Ca F F Ca F F Ca F F Ca F F Ca F F Ca F F Ca F F Ca F F Ca F F Ca F F Ca F F Ca F F Ca F F Ca F F Ca F F Ca F F Ca F F Ca F F Ca F F Ca F F Ca F F Ca F F Ca F F Ca F F Ca F F Ca F F Ca F F Ca F F Ca F F Ca F F Ca F F Ca F F Ca F F Ca F F Ca F F Ca F F Ca F F Ca F F Ca F F Ca F F Ca F F Ca F F Ca F F Ca F F Ca F F Ca F F Ca F F Ca F F Ca F F Ca F F Ca F F Ca F F Ca F", "substrate_atoms": 160, "positions_from_the_learned_potential_A": [[-0.28, 3.74, 6.82], [0.92, 5.48, 7.87], [-3.14, 9.87, 7.61], [1.03, 7.81, 7.62], [-1.1, 8.63, 7.67], [-0.38, 2.65, 7.98], [-1.25, 6.3, 8.06], [-6.71, 14.22, 8.41], [0.81, 3.13, 9.04], [-4.68, 11.42, 8.98], [-5.42, 14.9, 9.13], [-4.81, 8.94, 9.3], [-7.18, 9.73, 9.42], [-2.66, 7.7, 9.54], [-6.88, 12.19, 9.82], [-5.07, 14.01, 10.43], [1.33, 5.25, 10.46], [-0.47, 3.4, 11.18], [0.95, 7.77, 11.32], [-3.63, 9.79, 11.34], [-8.4, 8.87, 11.37], [1.12, 6.2, 11.74], [-8.26, 11.36, 11.8], [-5.78, 11.99, 12.06], [-0.13, 5.59, 12.6], [2.35, 6.22, 12.85], [-7.06, 11.42, 12.9], [2.44, 8.69, 13.25], [-2.3, 7.8, 13.27], [-6.86, 9.84, 13.31], [-5.43, 14.17, 13.47], [-7.3, 12.38, 14.18], [-0.83, 3.58, 14.21], [1.04, 5.37, 14.92], [-3.36, 9.84, 15.08], [1.2, 7.8, 15.12], [-1.06, 8.69, 15.14], [-0.59, 2.63, 15.49], [-1.16, 6.22, 15.54], [-6.6, 14.38, 15.79], [0.67, 3.2, 16.35], [-4.77, 11.37, 16.6], [-5.33, 14.96, 16.65], [-4.86, 8.9, 17.01], [-7.13, 9.79, 17.02], [-2.57, 7.74, 17.06], [-6.96, 12.22, 17.22], [-5.09, 14.01, 17.93], [1.37, 5.21, 17.96], [-0.5, 3.42, 18.67], [0.94, 7.74, 18.83], [-3.62, 9.79, 18.87], [-8.37, 8.9, 18.89], [1.13, 6.17, 19.24], [-8.27, 11.37, 19.29], [-5.79, 12.0, 19.54], [-0.14, 5.62, 20.08], [2.35, 6.21, 20.33], [-7.05, 11.41, 20.41], [2.47, 8.66, 20.74], [-2.32, 7.8, 20.75], [-6.89, 9.86, 20.86], [-5.44, 14.17, 21.02], [-7.26, 12.42, 21.64], [-0.8, 3.52, 21.54], [1.02, 5.36, 22.43], [-3.3, 9.94, 22.56], [1.21, 7.76, 22.6], [-1.12, 8.68, 22.75], [-0.52, 2.62, 22.84], [-1.24, 6.12, 23.07], [-6.55, 14.35, 23.23], [0.82, 3.15, 23.55], [-4.77, 11.4, 24.03], [-5.42, 14.94, 24.27], [-4.82, 8.97, 24.5], [-7.06, 9.79, 24.68], [-2.7, 7.8, 24.37], [-6.99, 12.12, 24.5], [-5.37, 14.01, 25.59], [-3.24, 12.53, 6.82], [-6.09, 5.48, 7.87], [-0.18, 1.08, 7.61], [-5.99, 7.81, 7.62], [-8.11, 8.63, 7.67], [-3.34, 11.44, 7.98], [-4.21, 15.09, 8.06], [-3.75, 5.42, 8.41], [-2.16, 11.93, 9.04], [-1.72, 2.62, 8.98], [-2.46, 6.11, 9.13], [2.2, 8.94, 9.3], [-0.17, 9.73, 9.42], [-5.62, 16.5, 9.54], [0.13, 12.19, 9.82], [-2.1, 5.21, 10.43], [-5.68, 5.25, 10.46], [-3.44, 12.19, 11.18], [-6.06, 7.77, 11.32], [-0.67, 1.0, 11.34], [-1.39, 8.87, 11.37], [-5.89, 6.2, 11.74], [-1.24, 11.36, 11.8], [-2.82, 3.19, 12.06], [-3.09, 14.38, 12.6], [-4.66, 6.22, 12.85], [-0.05, 11.42, 12.9], [-4.57, 8.69, 13.25], [-5.26, 16.59, 13.27], [0.15, 9.84, 13.31], [-2.47, 5.37, 13.47], [-0.29, 12.38, 14.18], [-3.79, 12.38, 14.21], [-5.97, 5.37, 14.92], [-0.39, 1.05, 15.08], [-5.81, 7.8, 15.12], [-8.07, 8.69, 15.14], [-3.55, 11.42, 15.49], [-4.12, 15.01, 15.54], [-3.64, 5.59, 15.79], [-2.29, 12.0, 16.35], [-1.8, 2.58, 16.6], [-2.37, 6.17, 16.65], [2.15, 8.9, 17.01], [-0.12, 9.79, 17.02], [-5.53, 16.54, 17.06], [0.05, 12.22, 17.22], [-2.13, 5.21, 17.93], [-5.64, 5.21, 17.96], [-3.46, 12.22, 18.67], [-6.07, 7.74, 18.83], [-0.66, 0.99, 18.87], [-1.36, 8.9, 18.89], [-5.88, 6.17, 19.24], [-1.26, 11.37, 19.29], [-2.83, 3.2, 19.54], [-3.1, 14.39, 20.07], [-4.67, 6.22, 20.34], [-0.03, 11.39, 20.4], [-4.56, 8.73, 20.81], [-5.23, 16.57, 20.79], [0.16, 9.82, 20.79], [-2.47, 5.39, 20.94], [-0.24, 12.33, 21.67], [-3.8, 12.43, 21.69], [-6.05, 5.4, 22.33], [-0.34, 1.01, 22.49], [-5.82, 7.88, 22.68], [-8.1, 8.7, 22.88], [-3.52, 11.52, 23.0], [-4.1, 15.03, 23.28], [-3.77, 5.67, 23.09], [-2.21, 12.17, 23.72], [-1.76, 2.55, 23.89], [-2.56, 6.22, 24.07], [2.17, 8.95, 24.31], [0.04, 9.8, 24.38], [-5.76, 16.48, 24.69], [0.14, 12.1, 24.32], [-2.65, 5.21, 25.31], [0.14, 7.87, 44.38], [-1.52, 9.33, 43.53], [0.61, 9.89, 42.71], [-1.51, 9.38, 41.17], [0.62, 9.95, 40.36], [0.14, 7.87, 39.53], [0.64, 10.02, 37.97], [0.16, 7.94, 37.16], [-1.51, 9.38, 36.34], [0.16, 7.97, 34.78], [-1.5, 9.4, 33.96], [0.63, 9.96, 33.15], [-1.48, 9.44, 31.56], [0.65, 9.98, 30.85], [0.17, 7.88, 29.91], [0.66, 10.07, 28.54], [0.06, 8.05, 27.66], [-1.57, 9.52, 26.96], [-1.04, 11.39, 44.38], [-2.71, 12.84, 43.53], [-4.62, 4.61, 42.71], [-2.69, 12.9, 41.17], [-4.61, 4.67, 40.36], [-1.04, 11.39, 39.53], [-4.59, 4.74, 37.97], [-1.03, 11.46, 37.16], [-2.7, 12.9, 36.34], [-1.02, 11.48, 34.78], [-2.69, 12.92, 33.96], [-4.61, 4.69, 33.15], [-2.73, 13.0, 31.55], [-4.57, 4.77, 30.82], [-1.03, 11.51, 30.04], [-4.5, 4.91, 28.37], [-1.02, 11.51, 27.8], [-2.37, 12.99, 26.66], [-2.48, 5.23, 44.38], [-4.14, 6.69, 43.53], [-2.01, 7.25, 42.71], [-4.13, 6.74, 41.17], [-1.99, 7.31, 40.36], [-2.48, 5.23, 39.53], [-1.98, 7.38, 37.97], [-2.46, 5.3, 37.16], [-4.13, 6.74, 36.34], [-2.45, 5.33, 34.78], [-4.12, 6.77, 33.96], [-1.99, 7.33, 33.15], [-4.12, 6.83, 31.58], [-1.97, 7.34, 30.82], [-2.44, 5.28, 30.0], [-2.11, 7.37, 28.44], [-2.42, 5.3, 27.52], [-4.59, 7.37, 26.42], [-4.85, 12.27, 44.38], [-6.51, 13.72, 43.53], [-4.38, 14.29, 42.71], [-6.5, 13.78, 41.17], [-4.36, 14.34, 40.36], [-4.84, 12.27, 39.53], [-4.35, 14.42, 37.97], [-4.83, 12.34, 37.16], [-6.5, 13.78, 36.34], [-4.82, 12.36, 34.78], [-6.49, 13.8, 33.96], [-4.36, 14.36, 33.15], [-6.48, 13.87, 31.57], [-4.38, 14.4, 30.71], [-5.02, 12.35, 29.77], [-4.31, 14.43, 28.29], [-4.54, 12.47, 27.22], [1.63, 5.2, 25.24], [-6.28, 6.11, 44.38], [-7.94, 7.57, 43.53], [-5.81, 8.13, 42.71], [-7.93, 7.62, 41.17], [-5.8, 8.19, 40.36], [-6.28, 6.11, 39.53], [-5.78, 8.26, 37.97], [-6.26, 6.18, 37.16], [-7.93, 7.62, 36.34], [-6.26, 6.21, 34.78], [-7.92, 7.65, 33.96], [-5.79, 8.21, 33.15], [-7.9, 7.74, 31.49], [-5.79, 8.28, 30.79], [-6.26, 6.2, 29.93], [-5.78, 8.42, 28.49], [-6.23, 6.3, 27.62], [-7.73, 7.68, 26.71], [-3.66, 8.75, 44.38], [-5.33, 10.2, 43.53], [-3.19, 10.77, 42.71], [-5.31, 10.26, 41.17], [-3.18, 10.83, 40.36], [-3.66, 8.75, 39.53], [-3.16, 10.9, 37.97], [-3.64, 8.82, 37.16], [-5.31, 10.26, 36.34], [-3.64, 8.85, 34.78], [-5.31, 10.28, 33.96], [-3.17, 10.84, 33.15], [-5.33, 10.37, 31.56], [-3.2, 10.94, 30.83], [-3.63, 8.86, 30.06], [-3.16, 11.07, 28.47], [-3.61, 8.91, 27.83], [-5.0, 10.26, 26.65], [-6.03, 15.78, 44.38], [2.28, 8.45, 43.53], [-9.61, 9.01, 42.71], [2.29, 8.5, 41.17], [-9.6, 9.07, 40.36], [-6.03, 15.79, 39.53], [-9.58, 9.14, 37.97], [-6.01, 15.85, 37.16], [2.29, 8.5, 36.34], [-6.01, 15.88, 34.78], [2.3, 8.53, 33.96], [-9.59, 9.09, 33.15], [2.33, 8.54, 31.53], [-9.56, 9.12, 30.71], [-5.97, 15.85, 29.86], [-9.59, 9.11, 28.22], [-5.85, 15.86, 27.26], [2.13, 8.68, 26.69], [-7.46, 9.63, 44.38], [0.85, 2.29, 43.53], [-6.99, 11.65, 42.71], [0.86, 2.35, 41.17], [-6.98, 11.7, 40.36], [-7.46, 9.63, 39.53], [-6.96, 11.78, 37.97], [-7.45, 9.7, 37.16], [0.86, 2.34, 36.34], [-7.44, 9.73, 34.78], [0.87, 2.37, 33.96], [-6.98, 11.72, 33.15], [0.88, 2.43, 31.57], [-6.98, 11.8, 30.85], [-7.51, 9.95, 29.7], [-6.85, 12.12, 27.11], [-7.47, 9.8, 27.31], [0.7, 2.41, 26.65], [-1.29, 1.71, 44.38], [-2.96, 3.17, 43.53], [-0.82, 3.73, 42.71], [-2.94, 3.23, 41.17], [-0.81, 3.79, 40.36], [-1.29, 1.72, 39.53], [-0.79, 3.86, 37.97], [-1.27, 1.78, 37.16], [-2.94, 3.22, 36.34], [-1.27, 1.81, 34.78], [-2.94, 3.25, 33.96], [-0.8, 3.81, 33.15], [-2.91, 3.28, 31.58], [-0.78, 3.86, 30.8], [-1.22, 1.78, 29.96], [-0.85, 3.9, 28.38], [-1.27, 1.82, 27.71], [-3.08, 3.04, 26.71], [1.33, 4.35, 44.38], [-0.34, 5.81, 43.53], [1.79, 6.37, 42.71], [-0.32, 5.87, 41.17], [1.81, 6.43, 40.36], [1.33, 4.36, 39.53], [1.83, 6.5, 37.97], [1.34, 4.42, 37.16], [-0.33, 5.86, 36.34], [1.35, 4.45, 34.78], [-0.32, 5.89, 33.96], [1.81, 6.45, 33.15], [-0.24, 5.91, 31.54], [1.89, 6.47, 30.68], [1.44, 4.36, 29.74], [2.01, 6.51, 28.16], [1.12, 4.57, 27.37], [-0.42, 6.09, 26.86]], "relaxed_positions_A": [[-0.28, 3.74, 6.82], [0.92, 5.48, 7.87], [-3.14, 9.87, 7.61], [1.03, 7.81, 7.62], [-1.1, 8.63, 7.67], [-0.38, 2.65, 7.98], [-1.25, 6.3, 8.06], [-6.71, 14.22, 8.41], [0.81, 3.13, 9.04], [-4.68, 11.42, 8.98], [-5.42, 14.9, 9.13], [-4.81, 8.94, 9.3], [-7.18, 9.73, 9.42], [-2.66, 7.7, 9.54], [-6.88, 12.19, 9.82], [-5.07, 14.01, 10.43], [1.33, 5.25, 10.46], [-0.47, 3.4, 11.18], [0.95, 7.77, 11.32], [-3.63, 9.79, 11.34], [-8.4, 8.87, 11.37], [1.12, 6.2, 11.74], [-8.26, 11.36, 11.8], [-5.78, 11.99, 12.06], [-0.13, 5.59, 12.6], [2.35, 6.22, 12.85], [-7.06, 11.42, 12.9], [2.44, 8.69, 13.25], [-2.3, 7.8, 13.27], [-6.86, 9.84, 13.31], [-5.43, 14.17, 13.47], [-7.3, 12.38, 14.18], [-0.83, 3.58, 14.21], [1.04, 5.37, 14.92], [-3.36, 9.84, 15.08], [1.2, 7.8, 15.12], [-1.06, 8.69, 15.14], [-0.59, 2.63, 15.49], [-1.16, 6.22, 15.54], [-6.6, 14.38, 15.79], [0.67, 3.2, 16.35], [-4.77, 11.37, 16.6], [-5.33, 14.96, 16.65], [-4.86, 8.9, 17.01], [-7.13, 9.79, 17.02], [-2.57, 7.74, 17.06], [-6.96, 12.22, 17.22], [-5.09, 14.01, 17.93], [1.37, 5.21, 17.96], [-0.5, 3.42, 18.67], [0.94, 7.74, 18.83], [-3.62, 9.79, 18.87], [-8.37, 8.9, 18.89], [1.13, 6.17, 19.24], [-8.27, 11.37, 19.29], [-5.79, 12.0, 19.54], [-0.14, 5.6, 20.09], [2.34, 6.21, 20.35], [-7.05, 11.42, 20.41], [2.44, 8.68, 20.72], [-2.34, 7.84, 20.79], [-6.89, 9.86, 20.87], [-5.45, 14.19, 20.99], [-7.23, 12.4, 21.67], [-0.88, 3.57, 21.67], [0.97, 5.36, 22.38], [-3.39, 9.95, 22.66], [1.17, 7.76, 22.61], [-1.14, 8.69, 22.76], [-0.53, 2.61, 22.92], [-1.25, 6.17, 23.07], [-6.58, 14.42, 23.2], [0.85, 3.15, 23.57], [-4.6, 11.4, 24.38], [-5.42, 14.99, 24.23], [-4.82, 8.89, 24.51], [-7.04, 9.8, 24.68], [-2.67, 7.8, 24.47], [-6.95, 12.14, 24.39], [-5.34, 14.01, 25.51], [-3.24, 12.53, 6.82], [-6.09, 5.48, 7.87], [-0.18, 1.08, 7.61], [-5.99, 7.81, 7.62], [-8.11, 8.63, 7.67], [-3.34, 11.44, 7.98], [-4.21, 15.09, 8.06], [-3.75, 5.42, 8.41], [-2.16, 11.93, 9.04], [-1.72, 2.62, 8.98], [-2.46, 6.11, 9.13], [2.2, 8.94, 9.3], [-0.17, 9.73, 9.42], [-5.62, 16.5, 9.54], [0.13, 12.19, 9.82], [-2.1, 5.21, 10.43], [-5.68, 5.25, 10.46], [-3.44, 12.19, 11.18], [-6.06, 7.77, 11.32], [-0.67, 1.0, 11.34], [-1.39, 8.87, 11.37], [-5.89, 6.2, 11.74], [-1.24, 11.36, 11.8], [-2.82, 3.19, 12.06], [-3.09, 14.38, 12.6], [-4.66, 6.22, 12.85], [-0.05, 11.42, 12.9], [-4.57, 8.69, 13.25], [-5.26, 16.59, 13.27], [0.15, 9.84, 13.31], [-2.47, 5.37, 13.47], [-0.29, 12.38, 14.18], [-3.79, 12.38, 14.21], [-5.97, 5.37, 14.92], [-0.39, 1.05, 15.08], [-5.81, 7.8, 15.12], [-8.07, 8.69, 15.14], [-3.55, 11.42, 15.49], [-4.12, 15.01, 15.54], [-3.64, 5.59, 15.79], [-2.29, 12.0, 16.35], [-1.8, 2.58, 16.6], [-2.37, 6.17, 16.65], [2.15, 8.9, 17.01], [-0.12, 9.79, 17.02], [-5.53, 16.54, 17.06], [0.05, 12.22, 17.22], [-2.13, 5.21, 17.93], [-5.64, 5.21, 17.96], [-3.46, 12.22, 18.67], [-6.07, 7.74, 18.83], [-0.66, 0.99, 18.87], [-1.36, 8.9, 18.89], [-5.88, 6.17, 19.24], [-1.26, 11.37, 19.29], [-2.83, 3.2, 19.54], [-3.09, 14.35, 20.09], [-4.69, 6.24, 20.36], [-0.03, 11.4, 20.4], [-4.58, 8.74, 20.79], [-5.24, 16.59, 20.8], [0.15, 9.83, 20.82], [-2.49, 5.4, 20.94], [-0.23, 12.36, 21.68], [-3.93, 12.47, 21.91], [-6.06, 5.41, 22.33], [-0.38, 1.02, 22.5], [-5.83, 7.88, 22.69], [-8.11, 8.73, 22.84], [-3.51, 11.53, 23.16], [-4.11, 15.11, 23.25], [-3.79, 5.71, 23.15], [-2.13, 12.16, 23.75], [-1.68, 2.49, 24.06], [-2.55, 6.23, 24.1], [2.16, 8.89, 24.32], [0.05, 9.8, 24.42], [-5.75, 16.5, 24.75], [0.2, 12.1, 24.31], [-2.58, 5.18, 25.31], [0.17, 7.73, 44.32], [-1.49, 9.19, 43.47], [0.64, 9.76, 42.65], [-1.48, 9.25, 41.11], [0.66, 9.81, 40.3], [0.17, 7.74, 39.47], [0.67, 9.88, 37.92], [0.19, 7.81, 37.1], [-1.48, 9.24, 36.28], [0.2, 7.83, 34.72], [-1.47, 9.27, 33.91], [0.66, 9.83, 33.09], [-1.44, 9.31, 31.55], [0.69, 9.86, 30.79], [0.19, 7.76, 29.88], [0.7, 9.96, 28.52], [0.09, 7.95, 27.62], [-1.54, 9.39, 27.02], [-1.01, 11.25, 44.32], [-2.68, 12.71, 43.47], [-4.59, 4.48, 42.65], [-2.66, 12.77, 41.11], [-4.58, 4.54, 40.3], [-1.01, 11.26, 39.47], [-4.56, 4.61, 37.92], [-0.99, 11.32, 37.1], [-2.66, 12.76, 36.28], [-0.99, 11.35, 34.72], [-2.66, 12.79, 33.91], [-4.57, 4.55, 33.09], [-2.66, 12.88, 31.55], [-4.54, 4.64, 30.76], [-1.01, 11.37, 30.01], [-4.47, 4.8, 28.4], [-0.99, 11.39, 27.78], [-2.19, 12.89, 26.56], [-2.44, 5.1, 44.32], [-4.11, 6.55, 43.47], [-1.98, 7.12, 42.65], [-4.09, 6.61, 41.11], [-1.96, 7.17, 40.3], [-2.44, 5.1, 39.47], [-1.94, 7.25, 37.92], [-2.43, 5.17, 37.1], [-4.1, 6.61, 36.28], [-2.42, 5.19, 34.72], [-4.09, 6.63, 33.91], [-1.96, 7.19, 33.09], [-4.1, 6.71, 31.54], [-1.93, 7.23, 30.77], [-2.4, 5.15, 30.01], [-2.1, 7.24, 28.44], [-2.38, 5.18, 27.5], [-4.6, 7.22, 26.4], [-4.81, 12.13, 44.32], [-6.48, 13.59, 43.47], [-4.34, 14.15, 42.65], [-6.46, 13.65, 41.11], [-4.33, 14.21, 40.3], [-4.81, 12.14, 39.47], [-4.31, 14.28, 37.92], [-4.8, 12.2, 37.1], [-6.47, 13.64, 36.28], [-4.79, 12.23, 34.72], [-6.46, 13.67, 33.91], [-4.33, 14.23, 33.09], [-6.47, 13.75, 31.55], [-4.34, 14.26, 30.65], [-4.92, 12.2, 29.98], [-4.29, 14.14, 28.19], [-4.4, 12.31, 26.76], [1.73, 5.15, 25.33], [-6.25, 5.98, 44.32], [-7.91, 7.43, 43.47], [-5.78, 8.0, 42.65], [-7.9, 7.49, 41.11], [-5.76, 8.05, 40.3], [-6.24, 5.98, 39.47], [-5.75, 8.13, 37.92], [-6.23, 6.05, 37.1], [-7.9, 7.49, 36.28], [-6.22, 6.07, 34.72], [-7.89, 7.51, 33.91], [-5.76, 8.07, 33.09], [-7.87, 7.62, 31.48], [-5.78, 8.15, 30.73], [-6.27, 6.05, 29.92], [-5.73, 8.23, 28.5], [-6.21, 6.15, 27.61], [-7.7, 7.54, 26.73], [-3.63, 8.61, 44.32], [-5.29, 10.07, 43.47], [-3.16, 10.63, 42.65], [-5.28, 10.13, 41.11], [-3.15, 10.69, 40.3], [-3.63, 8.62, 39.47], [-3.13, 10.76, 37.92], [-3.61, 8.68, 37.1], [-5.28, 10.12, 36.28], [-3.61, 8.71, 34.72], [-5.27, 10.15, 33.91], [-3.14, 10.71, 33.09], [-5.32, 10.19, 31.57], [-3.2, 10.85, 30.75], [-3.59, 8.76, 30.04], [-3.16, 11.0, 28.38], [-3.59, 8.77, 27.81], [-5.04, 10.05, 26.7], [-6.0, 15.65, 44.32], [2.31, 8.31, 43.47], [-9.58, 8.88, 42.65], [2.33, 8.37, 41.11], [-9.57, 8.93, 40.3], [-6.0, 15.65, 39.47], [-9.55, 9.0, 37.92], [-5.98, 15.72, 37.1], [2.32, 8.36, 36.28], [-5.98, 15.75, 34.72], [2.33, 8.39, 33.91], [-9.56, 8.95, 33.09], [2.37, 8.41, 31.49], [-9.5, 9.0, 30.62], [-5.9, 15.71, 29.83], [-9.56, 8.98, 28.19], [-5.81, 15.71, 27.21], [2.14, 8.54, 26.7], [-7.43, 9.49, 44.32], [0.88, 2.16, 43.47], [-6.96, 11.51, 42.65], [0.89, 2.21, 41.11], [-6.95, 11.57, 40.3], [-7.43, 9.5, 39.47], [-6.93, 11.64, 37.92], [-7.41, 9.56, 37.1], [0.89, 2.21, 36.28], [-7.41, 9.59, 34.72], [0.9, 2.24, 33.91], [-6.94, 11.59, 33.09], [0.92, 2.29, 31.55], [-6.94, 11.66, 30.8], [-7.46, 9.8, 29.68], [-6.76, 12.03, 27.02], [-7.42, 9.7, 27.15], [0.75, 2.31, 26.69], [-1.26, 1.58, 44.32], [-2.92, 3.04, 43.47], [-0.79, 3.6, 42.65], [-2.91, 3.09, 41.11], [-0.78, 3.66, 40.3], [-1.26, 1.58, 39.47], [-0.76, 3.73, 37.92], [-1.24, 1.65, 37.1], [-2.91, 3.09, 36.28], [-1.24, 1.68, 34.72], [-2.9, 3.12, 33.91], [-0.77, 3.67, 33.09], [-2.87, 3.14, 31.55], [-0.73, 3.73, 30.73], [-1.18, 1.65, 29.92], [-0.82, 3.79, 28.37], [-1.23, 1.71, 27.65], [-3.06, 2.99, 26.74], [1.36, 4.22, 44.32], [-0.31, 5.67, 43.47], [1.83, 6.24, 42.65], [-0.29, 5.73, 41.11], [1.84, 6.29, 40.3], [1.36, 4.22, 39.47], [1.86, 6.37, 37.92], [1.37, 4.29, 37.1], [-0.29, 5.73, 36.28], [1.38, 4.31, 34.72], [-0.29, 5.75, 33.91], [1.84, 6.31, 33.09], [-0.2, 5.78, 31.52], [1.93, 6.35, 30.61], [1.47, 4.22, 29.74], [2.05, 6.39, 28.21], [1.19, 4.44, 27.37], [-0.36, 5.96, 26.91]], "largest_force_eV_per_A": 0.072}, "notes_on_the_results": {"warnings": ["The joined cell has rearranged, moving an atom of F in CaF₂ by 2.3 Å, and another search could end elsewhere.", "The crystals have begun to react or mix, and the values include that. These atoms have lost at least half of their shortest bonds to their own crystal, and are bonded to the other: 1 F of CaF₂ (from Ca to La)."]}, "run_times": ["structure search with the learned potential PET-MAD and D3 (340 atoms): 938 s on 16 vCPUs (AMD EPYC).", "r²SCAN+rVV10 potentials and edges of a bulk crystal in our DFT code, 2 runs (3 to 32 atoms): 9 to 19 s each on 16 vCPUs (Intel Xeon).", "HSE06 band edges of a bulk crystal in our DFT code (32 atoms): 12 s on 60 vCPUs (AMD EPYC).", "HSE06 band edges of a bulk crystal in our DFT code (3 atoms): 5 s on 16 vCPUs (Intel Xeon).", "r²SCAN+rVV10 relaxation of a slab in our DFT code, 3 runs (160 to 340 atoms): 163 to 2,361 s each on 16 vCPUs (AMD EPYC).", "r²SCAN+rVV10 single point of a slab in our DFT code, 3 runs (160 to 340 atoms): 77 to 307 s each on 16 vCPUs (AMD EPYC)."]}